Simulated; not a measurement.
{"material": "P6₃/mmc InSe(0001) on Ia-3 Tm₂O₃(110)", "family": "junctions of semiconductors and insulators", "design": {"substrate": "Tm2O3", "film": "InSe", "fit": 1}, "method": "One abrupt interface between two stoichiometric slabs in vacuum, at 0 K, with the film strained to the substrate. Indices are on the axes of each space group's standard setting. Each crystal was relaxed beforehand in r²SCAN+rVV10 in VASP. The learned potential PET-MAD ranked its faces and endings, and with D3 chose the arrangement, and but for magnetic metals and some other magnets set the film's thinning and inner displacements and each slab's far face, which DFT holds as they are. r²SCAN+rVV10 in our DFT code (PAW, 480 eV, dipole correction) relaxed up to 6 Å on each side of the interface, and the same atoms of each slab alone, for up to three pairs of endings. The values are those of the pair with the highest work of separation less the cost of its two cuts, which is the potential's less what the bare slabs gain in DFT. Band edges are those of the unstrained bulk crystals in HSE06, plus any spin–orbit shift from r²SCAN in VASP, lined up by the atoms' potentials in each slab's middle, and followed to the interface along any field there.", "check_against_measurements": {"summary": "The valence offsets were compared with published measurements on 103 pairs, whatever face was measured, and the conduction offsets on 40, many of them derived from measured gaps. They were 0.91 and 0.93 eV off (root mean square). Half of the valence offsets were within 0.38 eV, but 19 missed by over 1 eV, and the worst by 3.9 eV. Sorted afterwards, those with a face that is said to be made neutral by a partly filled plane, or with a warning of a field, did no better than predicting no change, and those with a gap of over 6 eV were about 1.2 eV off. The work and the dipole are unchecked. About a fifth of the library was added after this comparison: most of its magnets, ordered alloys and semimetals, every crystal of over 24 atoms, and those with Pr, Nd or a noble gas.", "properties": {"valence offset": {"bar": "missed, with a mean error in a change of 0.92 eV, against a bar of 0.35 and 1.76 for predicting no change", "least_change_taken_as_resolved": "0.95 eV"}, "conduction offset": {"bar": "missed, with a mean error in a change of 0.70 eV, against a bar of 0.35 and 1.42 for predicting no change", "least_change_taken_as_resolved": "0.95 eV"}}}, "known_limit": "Where our DFT code holds a lanthanide's 4f shell in the core, it uses pslibrary's PAW files with an added f projector. That projector was set by agreement with VASP, so a repeat in VASP isn't wholly independent.", "warnings": ["The 4f electrons of Tm are held in the core, as for a trivalent atom, by pslibrary's PAW files with an added f projector that was set by agreement with VASP.", "Only those faces of Tm₂O₃ that have small cells were tried, so it may have one of lower energy.", "Nothing tests how far the two crystals would react in time, or whether this interface could be grown. Other faces, endings or oxygen contents can give very different values."], "substrate": {"formula": "Tm2O3", "space_group": "Ia-3", "lattice_lengths_A": [10.362, 10.362, 10.362], "face": "(110)", "cells_in_the_ending": 1, "outer_planes_before_relaxing": "TmO₃, Tm₃O₂ at 0.4 Å, O at 0.6 Å, Tm₃O₃ at 2.0 Å", "on_the_relaxed_bare_face": "each element's outermost atom lies at a depth of 0.0 Å for O and 0.2 Å for Tm", "hse06_gap_eV": 5.64, "r2scan_rvv10_gap_without_spin_orbit_coupling_eV": 4.57, "spin_orbit_coupling_included": true, "bare_ionisation_energy_eV": 6.23, "bare_electron_affinity_eV": 0.58}, "film": {"formula": "InSe", "space_group": "P6_3/mmc", "lattice_lengths_A": [4.026, 4.026, 16.911], "face": "(0001)", "cells_in_the_ending": 1, "outer_planes_before_relaxing": "Se, In at 1.3 Å", "on_the_relaxed_bare_face": "each element's outermost atom lies at a depth of 0.0 Å for Se and 1.3 Å for In", "note": "The lattice lengths are the unstrained crystal's, and the bare levels the strained film's.", "hse06_gap_eV": 1.12, "r2scan_rvv10_gap_without_spin_orbit_coupling_eV": 0.81, "spin_orbit_coupling_included": true, "bare_ionisation_energy_eV": 5.68, "bare_electron_affinity_eV": 4.56}, "fit": "11 cells of InSe(0001) on 2 of Tm₂O₃(110), with [5-4-10] along [001], in 151.9 Å² and 332 atoms; the film is strained by +2.4% and −4.0% in the plane and +0.5% along its normal", "values": {"valence_offset_eV": 0.76, "conduction_offset_eV": -3.77, "work_of_separation_J_per_m2": 0.42, "shortest_distance_across_A": 2.98, "interface_dipole_eV": 0.21, "alignment": "straddling (type I), with the lower conduction edge in InSe and the higher valence edge in InSe"}, "standard_errors": {"valence_offset_eV": 0.11, "conduction_offset_eV": 0.11, "interface_dipole_eV": 0.01, "shortest_distance_across_A": 0.05}, "definitions": {"valence_offset_eV": "The film's valence edge less the substrate's.", "conduction_offset_eV": "The film's conduction edge less the substrate's.", "work_of_separation_J_per_m2": "The energy to part the interface into two relaxed slabs, with the film still strained.", "shortest_distance_across_A": "The shortest distance between an atom of the substrate and one of the film.", "interface_dipole_eV": "How far joining raises the film's levels against the substrate's, from where a common vacuum level puts them.", "standard_errors": "Rough allowances for tied endings, a field in a slab, charge in r²SCAN's bands or a semimetal's gap on the k-mesh. They aren't statistical, and leave out the method's own error."}, "search": ["the learned potential PET-MAD, with D3's dispersion, relaxed 64 placings of 2 pairs of endings, and has a work of separation of 0.53 J/m² for this one", "Tm₂O₃ ends, before relaxing and in one cell of its face, in TmO₃, Tm₃O₂ at 0.4 Å, O at 0.6 Å, Tm₃O₃ at 2.0 Å", "InSe ends, before relaxing and in one cell of its face, in Se, In at 1.3 Å", "the potential has no spin, and was given Y in place of Tm"], "other_endings": ["in the same DFT with Tm₂O₃ ending in Tm₃O₃, TmO₃ at 0.4 Å, TmO₃ at 1.9 Å, Tm₃O₂ at 2.2 Å, which ranks 0.01 J/m² behind: valence offset +0.53 eV, conduction offset −3.99 eV, dipole +0.18 eV and work of separation 0.41 J/m², with a bare ionisation energy of 6.03 eV for Tm₂O₃ and Se–Tm nearest across (its joined cell's furthest atom, of O, moved 0.26 Å)", "another pair of endings ties with the first, in this ranking or in the potential's alone, so its values could have come first"], "bonding": "shortest distance across 2.98 Å (Se–O, the film's atom first); contacts within 1.17 times their covalent radii and 0.7 Å of both atoms' shortest: Se–Tm 5.9 per nm² at 3.00–3.55 Å", "structure": {"cell_A": [[5.983, 8.461, 0.0], [-11.965, 8.461, 0.0], [0.0, 0.0, 56.0]], "symbols": "Tm O O O Tm Tm O O O Tm O Tm O O Tm Tm O O Tm O Tm O O O Tm Tm O O O Tm O Tm O O Tm Tm O O Tm O Tm O O O Tm Tm O O O Tm O Tm O O Tm Tm O O Tm O Tm O O O Tm Tm O O O Tm O Tm O O Tm Tm O O Tm O Tm O O O Tm Tm O O O Tm O Tm O O Tm Tm O O Tm O Tm O O O Tm Tm O O O Tm O Tm O O Tm Tm O O Tm O Tm O O O Tm Tm O O O Tm O Tm O O Tm Tm O O Tm O Tm O O O Tm Tm O O O Tm O Tm O O Tm Tm O O Tm O Tm O O O Tm Tm O O O Tm O Tm O O Tm Tm O O Tm O Tm O O O Tm Tm O O O Tm O Tm O O Tm Tm O O Tm O Se In In Se Se In In Se Se In In Se Se In In Se Se In In Se Se In In Se Se In In Se Se In In Se Se In In Se Se In In Se Se In In Se Se In In Se Se In In Se Se In In Se Se In In Se Se In In Se Se In In Se Se In In Se Se In In Se Se In In Se Se In In Se Se In In Se Se In In Se Se In In Se Se In In Se Se In In Se Se In In Se Se In In Se Se In In Se Se In In Se Se In In Se Se In In Se Se In In Se", "substrate_atoms": 200, "positions_from_the_learned_potential_A": [[1.67, 5.01, 6.9], [5.29, 7.8, 6.87], [-6.94, 9.2, 6.9], [-8.13, 13.49, 6.93], [-7.7, 11.3, 7.11], [-1.7, 7.14, 7.15], [-5.61, 11.67, 7.29], [1.95, 2.96, 7.21], [-0.47, 5.39, 7.08], [-4.8, 9.61, 7.32], [-0.75, 8.38, 8.58], [4.29, 6.43, 8.53], [1.96, 6.21, 8.68], [-0.49, 2.21, 8.85], [-1.48, 4.2, 8.81], [-7.51, 8.44, 8.88], [-5.5, 14.68, 8.94], [-8.01, 10.64, 9.17], [-10.31, 10.46, 9.18], [-5.29, 8.52, 9.2], [-1.32, 7.25, 10.59], [-5.51, 11.64, 10.65], [-7.96, 13.97, 10.62], [-0.47, 5.14, 10.72], [1.7, 5.58, 10.83], [-4.32, 9.78, 10.8], [2.01, 3.4, 10.91], [0.83, 7.7, 10.97], [-11.14, 9.25, 10.99], [-7.66, 11.77, 11.05], [3.83, 8.46, 12.4], [-4.68, 12.83, 12.48], [-2.28, 6.58, 12.48], [-8.26, 10.25, 12.64], [4.49, 6.35, 12.72], [-10.47, 10.58, 12.72], [-0.71, 2.44, 12.81], [2.28, 6.11, 12.96], [1.69, 8.32, 12.96], [-6.82, 12.7, 13.04], [-4.29, 9.38, 14.31], [2.15, 3.45, 14.39], [-0.84, 5.01, 14.4], [-10.98, 9.29, 14.47], [-1.69, 7.12, 14.55], [-7.68, 11.35, 14.55], [0.46, 7.55, 14.63], [5.0, 7.22, 14.71], [-6.44, 9.52, 14.72], [1.3, 5.43, 14.79], [-6.69, 12.6, 16.06], [1.3, 2.26, 16.14], [-3.97, 10.53, 16.15], [2.53, 6.49, 16.3], [-7.48, 8.46, 16.38], [-1.5, 4.23, 16.38], [-8.52, 10.43, 16.47], [-2.01, 6.39, 16.62], [-7.28, 14.67, 16.63], [0.71, 4.32, 16.7], [-7.28, 11.49, 17.97], [0.46, 7.4, 18.05], [-10.98, 9.7, 18.06], [-6.44, 9.37, 18.14], [-4.29, 9.8, 18.22], [1.69, 5.57, 18.22], [5.0, 7.63, 18.3], [-5.14, 11.91, 18.37], [-8.13, 13.47, 18.38], [-1.69, 7.54, 18.46], [0.8, 4.24, 19.78], [-7.66, 8.62, 19.91], [-8.24, 10.84, 19.88], [-5.27, 14.5, 20.04], [1.49, 2.11, 20.13], [4.49, 6.37, 20.14], [2.27, 6.66, 20.17], [-3.74, 10.3, 20.37], [-1.33, 4.07, 20.37], [-9.81, 8.45, 20.44], [1.69, 5.19, 21.78], [5.12, 7.64, 21.89], [-6.82, 9.24, 21.88], [-8.01, 13.55, 21.88], [-7.65, 11.39, 22.04], [-1.71, 7.14, 22.13], [-5.46, 11.79, 22.18], [1.99, 2.98, 22.15], [-0.49, 5.27, 22.2], [-4.61, 9.67, 22.43], [-0.74, 8.44, 23.59], [4.25, 6.48, 23.65], [2.0, 6.3, 23.61], [-0.36, 2.35, 23.87], [-4.42, 12.75, 23.82], [1.53, 8.45, 23.87], [-5.62, 14.49, 23.93], [-8.0, 10.75, 24.08], [-10.18, 10.49, 24.08], [-5.31, 8.53, 24.2], [-1.32, 13.48, 6.9], [-3.69, 7.8, 6.87], [2.03, 9.2, 6.9], [-5.14, 5.03, 6.93], [1.27, 11.3, 7.11], [-4.69, 15.61, 7.15], [-2.62, 3.21, 7.29], [-1.04, 11.42, 7.21], [-3.46, 13.85, 7.08], [4.18, 9.61, 7.32], [-9.73, 8.38, 8.58], [-4.68, 6.43, 8.53], [-7.02, 6.21, 8.68], [-3.49, 10.67, 8.85], [-4.47, 12.66, 8.81], [1.47, 8.44, 8.88], [-2.51, 6.22, 8.94], [0.97, 10.64, 9.17], [-1.34, 10.46, 9.18], [3.68, 8.52, 9.2], [-4.32, 15.71, 10.59], [-2.51, 3.18, 10.65], [-4.97, 5.51, 10.62], [-3.47, 13.6, 10.72], [-7.28, 5.58, 10.83], [-1.33, 1.32, 10.8], [-0.98, 11.86, 10.91], [-8.14, 7.7, 10.97], [-2.17, 9.25, 10.99], [-4.67, 3.31, 11.05], [-5.14, 8.46, 12.4], [-1.69, 4.37, 12.48], [-5.27, 15.04, 12.48], [0.71, 10.25, 12.64], [-4.49, 6.35, 12.72], [-1.5, 10.58, 12.72], [-3.7, 10.9, 12.81], [-6.69, 6.11, 12.96], [-7.28, 8.32, 12.96], [-3.83, 4.24, 13.04], [4.68, 9.38, 14.31], [-0.84, 11.91, 14.39], [-3.83, 13.47, 14.4], [-2.01, 9.29, 14.47], [-4.68, 15.58, 14.55], [1.3, 11.35, 14.55], [-8.52, 7.55, 14.63], [-3.97, 7.22, 14.71], [2.53, 9.52, 14.72], [-1.69, 13.89, 14.79], [-3.7, 4.14, 16.06], [-1.69, 10.72, 16.14], [-0.98, 2.07, 16.15], [-6.44, 6.49, 16.3], [1.5, 8.46, 16.38], [-4.49, 12.69, 16.38], [0.46, 10.43, 16.47], [-5.0, 14.85, 16.62], [-4.29, 6.21, 16.63], [-2.28, 12.78, 16.7], [1.69, 11.49, 17.97], [-8.52, 7.4, 18.05], [-2.01, 9.7, 18.06], [2.53, 9.37, 18.14], [-1.3, 1.34, 18.22], [-7.28, 5.57, 18.22], [-3.97, 7.63, 18.3], [-2.15, 3.45, 18.37], [-5.14, 5.01, 18.38], [-10.67, 7.54, 18.46], [-2.18, 12.7, 19.78], [1.32, 8.62, 19.91], [0.74, 10.83, 19.89], [-2.28, 6.04, 20.04], [-1.5, 10.57, 20.13], [-4.48, 6.37, 20.14], [-6.7, 6.66, 20.17], [-0.75, 1.84, 20.37], [-4.32, 12.54, 20.37], [-0.84, 8.44, 20.46], [-7.28, 5.2, 21.77], [-3.86, 7.66, 21.91], [2.16, 9.22, 21.87], [-5.02, 5.09, 21.89], [1.33, 11.37, 22.05], [-4.69, 15.63, 22.12], [-2.47, 3.31, 22.18], [-0.99, 11.44, 22.14], [-3.48, 13.75, 22.18], [-1.62, 1.18, 22.42], [-9.72, 8.52, 23.54], [-4.76, 6.52, 23.66], [-7.02, 6.37, 23.57], [-3.33, 10.85, 23.87], [-1.46, 4.24, 23.83], [-7.46, 8.51, 23.87], [-2.69, 5.97, 23.95], [0.98, 10.66, 24.09], [-1.2, 10.43, 24.04], [3.69, 8.49, 24.18], [-7.4, 13.31, 49.13], [-6.84, 11.05, 47.85], [-6.83, 11.06, 45.06], [-7.39, 13.32, 43.77], [-6.82, 11.08, 40.63], [-7.38, 13.33, 39.35], [-7.39, 13.33, 36.56], [-6.83, 11.08, 35.27], [-7.39, 13.31, 32.13], [-6.83, 11.07, 30.85], [-6.82, 11.04, 28.04], [-7.43, 13.29, 26.71], [-3.59, 14.08, 49.13], [-3.03, 11.82, 47.85], [-3.02, 11.83, 45.06], [-3.59, 14.08, 43.77], [-3.02, 11.85, 40.63], [-3.58, 14.1, 39.35], [-3.58, 14.1, 36.56], [-3.02, 11.85, 35.27], [-3.59, 14.08, 32.13], [-3.03, 11.83, 30.88], [-3.17, 11.8, 28.13], [-3.6, 14.02, 26.74], [-8.49, 9.46, 49.13], [-7.92, 7.21, 47.85], [-7.92, 7.21, 45.06], [-8.48, 9.47, 43.77], [-7.91, 7.23, 40.63], [-8.47, 9.49, 39.35], [-8.48, 9.49, 36.56], [-7.91, 7.23, 35.27], [-8.48, 9.46, 32.13], [-7.92, 7.2, 30.88], [-7.92, 7.09, 28.09], [-8.5, 9.37, 26.88], [-0.87, 11.0, 49.13], [-0.31, 8.75, 47.85], [-0.3, 8.75, 45.06], [-0.87, 11.01, 43.77], [-0.3, 8.77, 40.63], [-0.86, 11.02, 39.35], [-0.86, 11.03, 36.56], [-0.3, 8.77, 35.27], [-0.87, 11.0, 32.13], [-0.31, 8.75, 30.9], [-0.38, 8.65, 28.16], [-0.92, 10.99, 26.99], [-5.77, 6.39, 49.13], [-5.2, 4.13, 47.85], [-5.2, 4.14, 45.06], [-5.76, 6.39, 43.77], [-5.19, 4.15, 40.63], [-5.75, 6.41, 39.35], [-5.76, 6.41, 36.56], [-5.19, 4.16, 35.27], [-5.76, 6.39, 32.13], [-5.19, 4.13, 30.87], [-5.12, 4.12, 28.08], [-5.73, 6.34, 26.8], [-4.68, 10.23, 49.13], [-4.12, 7.98, 47.85], [-4.11, 7.98, 45.06], [-4.67, 10.24, 43.77], [-4.1, 8.0, 40.63], [-4.67, 10.25, 39.35], [-4.67, 10.26, 36.56], [-4.11, 8.0, 35.27], [-4.68, 10.23, 32.13], [-4.11, 7.99, 30.84], [-4.1, 8.0, 28.03], [-4.71, 10.23, 26.71], [1.85, 7.93, 49.13], [2.41, 5.67, 47.85], [2.42, 5.68, 45.06], [1.85, 7.93, 43.77], [2.42, 5.69, 40.63], [1.86, 7.95, 39.35], [1.86, 7.95, 36.56], [2.42, 5.69, 35.27], [1.85, 7.93, 32.13], [2.42, 5.67, 30.86], [2.42, 5.6, 28.06], [1.8, 7.92, 26.91], [-3.05, 3.31, 49.13], [3.5, 9.52, 47.85], [3.5, 9.52, 45.06], [-3.04, 3.32, 43.77], [3.51, 9.54, 40.63], [-3.03, 3.33, 39.35], [-3.04, 3.33, 36.56], [3.51, 9.54, 35.27], [-3.04, 3.31, 32.13], [3.51, 9.52, 30.83], [3.55, 9.54, 28.0], [-3.03, 3.31, 26.68], [-1.96, 7.16, 49.13], [-1.4, 4.9, 47.85], [-1.39, 4.91, 45.06], [-1.95, 7.16, 43.77], [-1.38, 4.92, 40.63], [-1.95, 7.18, 39.35], [-1.95, 7.18, 36.56], [-1.39, 4.92, 35.27], [-1.96, 7.16, 32.13], [-1.39, 4.91, 30.85], [-1.44, 4.92, 28.04], [-1.95, 7.17, 26.7], [-0.33, 0.23, 49.13], [-5.75, 14.9, 47.85], [-5.74, 14.91, 45.06], [-0.32, 0.24, 43.77], [-5.74, 14.92, 40.63], [-0.31, 0.26, 39.35], [-0.32, 0.26, 36.56], [-5.74, 14.92, 35.27], [-0.32, 0.23, 32.13], [-5.74, 14.9, 30.82], [-5.78, 14.91, 28.0], [5.66, 8.68, 26.65], [0.76, 4.08, 49.13], [-10.64, 10.29, 47.85], [-10.64, 10.29, 45.06], [0.77, 4.09, 43.77], [-10.63, 10.31, 40.63], [0.77, 4.1, 39.35], [0.77, 4.1, 36.56], [-10.63, 10.31, 35.27], [0.76, 4.08, 32.13], [-10.64, 10.29, 30.88], [-10.73, 10.2, 28.1], [0.76, 4.03, 26.75]], "relaxed_positions_A": [[1.67, 5.01, 6.9], [5.29, 7.8, 6.87], [-6.94, 9.2, 6.9], [-8.13, 13.49, 6.93], [-7.7, 11.3, 7.11], [-1.7, 7.14, 7.15], [-5.61, 11.67, 7.29], [1.95, 2.96, 7.21], [-0.47, 5.39, 7.08], [-4.8, 9.61, 7.32], [-0.75, 8.38, 8.58], [4.29, 6.43, 8.53], [1.96, 6.21, 8.68], [-0.49, 2.21, 8.85], [-1.48, 4.2, 8.81], [-7.51, 8.44, 8.88], [-5.5, 14.68, 8.94], [-8.01, 10.64, 9.17], [-10.31, 10.46, 9.18], [-5.29, 8.52, 9.2], [-1.32, 7.25, 10.59], [-5.51, 11.64, 10.65], [-7.96, 13.97, 10.62], [-0.47, 5.14, 10.72], [1.7, 5.58, 10.83], [-4.32, 9.78, 10.8], [2.01, 3.4, 10.91], [0.83, 7.7, 10.97], [-11.14, 9.25, 10.99], [-7.66, 11.77, 11.05], [3.83, 8.46, 12.4], [-4.68, 12.83, 12.48], [-2.28, 6.58, 12.48], [-8.26, 10.25, 12.64], [4.49, 6.35, 12.72], [-10.47, 10.58, 12.72], [-0.71, 2.44, 12.81], [2.28, 6.11, 12.96], [1.69, 8.32, 12.96], [-6.82, 12.7, 13.04], [-4.29, 9.38, 14.31], [2.15, 3.45, 14.39], [-0.84, 5.01, 14.4], [-10.98, 9.29, 14.47], [-1.69, 7.12, 14.55], [-7.68, 11.35, 14.55], [0.46, 7.55, 14.63], [5.0, 7.22, 14.71], [-6.44, 9.52, 14.72], [1.3, 5.43, 14.79], [-6.69, 12.6, 16.06], [1.3, 2.26, 16.14], [-3.97, 10.53, 16.15], [2.53, 6.49, 16.3], [-7.48, 8.46, 16.38], [-1.5, 4.23, 16.38], [-8.52, 10.43, 16.47], [-2.01, 6.39, 16.62], [-7.28, 14.67, 16.63], [0.71, 4.32, 16.7], [-7.28, 11.49, 17.97], [0.46, 7.4, 18.05], [-10.98, 9.7, 18.06], [-6.44, 9.37, 18.14], [-4.29, 9.8, 18.22], [1.69, 5.57, 18.22], [5.0, 7.63, 18.3], [-5.14, 11.91, 18.37], [-8.13, 13.47, 18.38], [-1.69, 7.54, 18.46], [0.83, 4.23, 19.73], [-7.68, 8.61, 19.81], [-8.26, 10.81, 19.81], [-5.27, 14.49, 19.99], [1.5, 2.11, 20.03], [4.49, 6.36, 20.04], [2.28, 6.68, 20.12], [-3.7, 10.34, 20.31], [-1.29, 4.08, 20.27], [-9.82, 8.46, 20.38], [1.72, 5.18, 21.64], [5.13, 7.67, 21.76], [-6.79, 9.29, 21.71], [-8.0, 13.54, 21.75], [-7.65, 11.4, 21.88], [-1.72, 7.12, 21.98], [-5.47, 11.79, 22.01], [2.03, 3.0, 21.99], [-0.47, 5.28, 22.07], [-4.62, 9.7, 22.27], [-0.72, 8.42, 23.38], [4.26, 6.54, 23.4], [2.03, 6.36, 23.4], [-0.35, 2.37, 23.66], [-4.43, 12.74, 23.57], [1.54, 8.47, 23.59], [-5.67, 14.44, 23.74], [-8.03, 10.7, 23.88], [-10.18, 10.45, 23.8], [-5.33, 8.56, 24.02], [-1.32, 13.48, 6.9], [-3.69, 7.8, 6.87], [2.03, 9.2, 6.9], [-5.14, 5.03, 6.93], [1.27, 11.3, 7.11], [-4.69, 15.61, 7.15], [-2.62, 3.21, 7.29], [-1.04, 11.42, 7.21], [-3.46, 13.85, 7.08], [4.18, 9.61, 7.32], [-9.73, 8.38, 8.58], [-4.68, 6.43, 8.53], [-7.02, 6.21, 8.68], [-3.49, 10.67, 8.85], [-4.47, 12.66, 8.81], [1.47, 8.44, 8.88], [-2.51, 6.22, 8.94], [0.97, 10.64, 9.17], [-1.34, 10.46, 9.18], [3.68, 8.52, 9.2], [-4.32, 15.71, 10.59], [-2.51, 3.18, 10.65], [-4.97, 5.51, 10.62], [-3.47, 13.6, 10.72], [-7.28, 5.58, 10.83], [-1.33, 1.32, 10.8], [-0.98, 11.86, 10.91], [-8.14, 7.7, 10.97], [-2.17, 9.25, 10.99], [-4.67, 3.31, 11.05], [-5.14, 8.46, 12.4], [-1.69, 4.37, 12.48], [-5.27, 15.04, 12.48], [0.71, 10.25, 12.64], [-4.49, 6.35, 12.72], [-1.5, 10.58, 12.72], [-3.7, 10.9, 12.81], [-6.69, 6.11, 12.96], [-7.28, 8.32, 12.96], [-3.83, 4.24, 13.04], [4.68, 9.38, 14.31], [-0.84, 11.91, 14.39], [-3.83, 13.47, 14.4], [-2.01, 9.29, 14.47], [-4.68, 15.58, 14.55], [1.3, 11.35, 14.55], [-8.52, 7.55, 14.63], [-3.97, 7.22, 14.71], [2.53, 9.52, 14.72], [-1.69, 13.89, 14.79], [-3.7, 4.14, 16.06], [-1.69, 10.72, 16.14], [-0.98, 2.07, 16.15], [-6.44, 6.49, 16.3], [1.5, 8.46, 16.38], [-4.49, 12.69, 16.38], [0.46, 10.43, 16.47], [-5.0, 14.85, 16.62], [-4.29, 6.21, 16.63], [-2.28, 12.78, 16.7], [1.69, 11.49, 17.97], [-8.52, 7.4, 18.05], [-2.01, 9.7, 18.06], [2.53, 9.37, 18.14], [-1.3, 1.34, 18.22], [-7.28, 5.57, 18.22], [-3.97, 7.63, 18.3], [-2.15, 3.45, 18.37], [-5.14, 5.01, 18.38], [-10.67, 7.54, 18.46], [-2.16, 12.69, 19.73], [1.29, 8.61, 19.81], [0.72, 10.81, 19.81], [-2.28, 6.03, 19.99], [-1.49, 10.57, 20.03], [-4.48, 6.36, 20.04], [-6.69, 6.68, 20.11], [-0.71, 1.88, 20.3], [-4.28, 12.55, 20.26], [-0.86, 8.45, 20.39], [-7.25, 5.19, 21.64], [-3.85, 7.69, 21.77], [2.19, 9.27, 21.71], [-5.02, 5.08, 21.76], [1.33, 11.38, 21.89], [-4.7, 15.6, 21.98], [-2.48, 3.32, 22.01], [-0.95, 11.46, 21.99], [-3.45, 13.76, 22.05], [-1.63, 1.21, 22.27], [-9.71, 8.5, 23.34], [-4.75, 6.57, 23.41], [-6.98, 6.42, 23.36], [-3.32, 10.86, 23.66], [-1.47, 4.24, 23.58], [-7.45, 8.52, 23.58], [-2.72, 5.94, 23.75], [0.95, 10.62, 23.89], [-1.19, 10.4, 23.78], [3.66, 8.52, 23.99], [-7.42, 13.27, 48.88], [-6.86, 11.02, 47.6], [-6.85, 11.02, 44.8], [-7.41, 13.28, 43.52], [-6.84, 11.04, 40.38], [-7.4, 13.29, 39.1], [-7.41, 13.29, 36.31], [-6.85, 11.04, 35.02], [-7.41, 13.27, 31.88], [-6.85, 11.02, 30.58], [-6.83, 11.0, 27.78], [-7.44, 13.26, 26.48], [-3.61, 14.04, 48.88], [-3.05, 11.78, 47.6], [-3.04, 11.79, 44.8], [-3.61, 14.05, 43.52], [-3.04, 11.81, 40.38], [-3.6, 14.06, 39.1], [-3.6, 14.06, 36.31], [-3.04, 11.81, 35.02], [-3.61, 14.04, 31.88], [-3.05, 11.79, 30.62], [-3.19, 11.75, 27.87], [-3.62, 14.0, 26.52], [-8.51, 9.43, 48.88], [-7.94, 7.17, 47.6], [-7.94, 7.18, 44.8], [-8.5, 9.43, 43.52], [-7.93, 7.19, 40.38], [-8.49, 9.45, 39.1], [-8.5, 9.45, 36.31], [-7.93, 7.19, 35.02], [-8.5, 9.43, 31.88], [-7.94, 7.16, 30.62], [-7.94, 7.08, 27.85], [-8.53, 9.35, 26.63], [-0.89, 10.96, 48.88], [-0.33, 8.71, 47.6], [-0.32, 8.71, 44.8], [-0.89, 10.97, 43.52], [-0.32, 8.73, 40.38], [-0.88, 10.98, 39.1], [-0.88, 10.99, 36.31], [-0.32, 8.73, 35.02], [-0.89, 10.96, 31.88], [-0.33, 8.71, 30.64], [-0.39, 8.64, 27.9], [-0.94, 10.96, 26.72], [-5.79, 6.35, 48.88], [-5.22, 4.09, 47.6], [-5.22, 4.1, 44.8], [-5.78, 6.35, 43.52], [-5.21, 4.11, 40.38], [-5.77, 6.37, 39.1], [-5.78, 6.37, 36.31], [-5.21, 4.12, 35.02], [-5.78, 6.35, 31.88], [-5.21, 4.09, 30.6], [-5.16, 4.11, 27.82], [-5.76, 6.32, 26.53], [-4.7, 10.19, 48.88], [-4.14, 7.94, 47.6], [-4.13, 7.94, 44.8], [-4.69, 10.2, 43.52], [-4.12, 7.96, 40.38], [-4.69, 10.22, 39.1], [-4.69, 10.22, 36.31], [-4.13, 7.96, 35.02], [-4.7, 10.19, 31.88], [-4.13, 7.95, 30.58], [-4.12, 7.97, 27.77], [-4.72, 10.19, 26.43], [1.83, 7.89, 48.88], [2.39, 5.63, 47.6], [2.4, 5.64, 44.8], [1.83, 7.89, 43.52], [2.4, 5.65, 40.38], [1.84, 7.91, 39.1], [1.84, 7.91, 36.31], [2.4, 5.65, 35.02], [1.83, 7.89, 31.88], [2.4, 5.63, 30.6], [2.39, 5.59, 27.82], [1.78, 7.88, 26.63], [-3.07, 3.27, 48.88], [3.48, 9.48, 47.6], [3.48, 9.48, 44.8], [-3.06, 3.28, 43.52], [3.49, 9.5, 40.38], [-3.05, 3.29, 39.1], [-3.06, 3.29, 36.31], [3.49, 9.5, 35.02], [-3.06, 3.27, 31.88], [3.49, 9.48, 30.56], [3.53, 9.5, 27.73], [-3.06, 3.28, 26.44], [-1.98, 7.12, 48.88], [-1.42, 4.86, 47.6], [-1.41, 4.87, 44.8], [-1.97, 7.12, 43.52], [-1.4, 4.88, 40.38], [-1.97, 7.14, 39.1], [-1.97, 7.14, 36.31], [-1.41, 4.89, 35.02], [-1.98, 7.12, 31.88], [-1.41, 4.87, 30.6], [-1.46, 4.89, 27.8], [-1.97, 7.14, 26.46], [-0.35, 0.2, 48.88], [-5.77, 14.86, 47.6], [-5.76, 14.87, 44.8], [-0.34, 0.2, 43.52], [-5.76, 14.88, 40.38], [-0.33, 0.22, 39.1], [-0.34, 0.22, 36.31], [-5.76, 14.88, 35.02], [-0.34, 0.2, 31.88], [-5.76, 14.86, 30.56], [-5.8, 14.9, 27.74], [5.63, 8.66, 26.39], [0.74, 4.04, 48.88], [-10.66, 10.25, 47.6], [-10.66, 10.25, 44.8], [0.75, 4.05, 43.52], [-10.65, 10.27, 40.38], [0.75, 4.06, 39.1], [0.75, 4.06, 36.31], [-10.65, 10.27, 35.02], [0.74, 4.04, 31.88], [-10.66, 10.25, 30.62], [-10.75, 10.17, 27.85], [0.74, 4.01, 26.52]], "largest_force_eV_per_A": 0.048}, "run_times": ["structure search with the learned potential PET-MAD and D3 (332 atoms): 982 s on 16 vCPUs (AMD EPYC).", "r²SCAN+rVV10 potentials and edges of a bulk crystal in our DFT code, 2 runs (8 to 40 atoms): 8 to 13 s each on 16 vCPUs (AMD EPYC, Intel Xeon).", "HSE06 band edges of a bulk crystal in our DFT code (40 atoms): 82 s on 60 vCPUs (AMD EPYC).", "HSE06 band edges of a bulk crystal in our DFT code (8 atoms): 14 s on 16 vCPUs (Intel Xeon).", "r²SCAN+rVV10 relaxation of a slab in our DFT code, 2 runs (332 atoms): 1,247 to 2,178 s each on 60 vCPUs (AMD EPYC, Intel Xeon).", "r²SCAN+rVV10 single point of a slab in our DFT code, 2 runs (332 atoms): 553 to 661 s each on 60 vCPUs (Intel Xeon).", "r²SCAN+rVV10 relaxation of a slab in our DFT code, 3 runs (132 to 200 atoms): 105 to 377 s each on 16 vCPUs (AMD EPYC).", "r²SCAN+rVV10 single point of a slab in our DFT code, 3 runs (132 to 200 atoms): 107 to 280 s each on 16 vCPUs (AMD EPYC, Intel Xeon)."]}